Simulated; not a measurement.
{"material": "I4/m Zr₅Te₄(110) on P4₂/mmc PtS(110)", "family": "metals on semiconductors and insulators", "design": {"substrate": "PtS", "film": "Zr5Te4", "fit": 1}, "method": "One abrupt interface between two stoichiometric slabs in vacuum, at 0 K, with the film strained to the substrate. Indices are on the axes of each space group's standard setting. Each crystal was relaxed beforehand in r²SCAN+rVV10 in VASP. The learned potential PET-MAD ranked its faces and endings, and with D3 chose the arrangement, and but for magnetic metals and some other magnets set the film's thinning and inner displacements and each slab's far face, which DFT holds as they are. r²SCAN+rVV10 in our DFT code (PAW, 480 eV, dipole correction) relaxed up to 6 Å on each side of the interface, and the same atoms of each slab alone, for up to three pairs of endings. The values are those of the pair with the highest work of separation less the cost of its two cuts, which is the potential's less what the bare slabs gain in DFT. Band edges are those of the unstrained bulk crystals in HSE06, plus any spin–orbit shift from r²SCAN in VASP, lined up by the atoms' potentials in each slab's middle, and followed to the interface along any field there.", "check_against_measurements": {"summary": "The barriers were compared with published measurements on 249 pairs, whatever face was measured and with a pair's two barriers related by its measured gap, and were 0.45 eV off for electrons and 0.53 for holes (root mean square), with the largest misses on wide gaps. Their differences between two substrates under one metal beat predicting none, though for electrons only narrowly without the gaps of over 5 eV, but those between two metals on one substrate didn't: they were 0.44 eV off against 0.38, though 70% of those measured at 0.2 eV or more had the right sign. The works were compared with those of 62 pairs, mostly from liquid drops on ceramics or glass and then raised by 28% (the median by which the solid metals' calculated surface energies exceed their liquids' measured surface tensions), and were 0.76 J/m² too high on average, most of all on nitrides, SiC and diamond, and their differences were worse than predicting none (1.04 against 0.54 J/m²). The dipole is unchecked. Where two metals' barriers were calculated to differ by 0.65 eV or more, the measured difference was typically a third of that, so a ranking of metals is the calculation's, and may not hold in real contacts. The 25 electron barriers that were calculated at 0.6 eV or less, with 1.5 eV or more for holes, were 0.5 eV too low on average. About a fifth of the library was added after this comparison: most of its magnets, ordered alloys and semimetals, every crystal of over 24 atoms, and those with Pr, Nd or a noble gas. Eleven electron barriers with those metals, seven of them Cr's, were then 0.77 eV off, or 0.43 without Cr on BN, which was 2.2 eV too low. Three more were stopped unfinished.", "properties": {"electron barrier": {"bar": "missed, with an error in a change of substrate of 0.63 eV, against a bar of 0.40 and 1.31 for predicting no change", "least_change_taken_as_resolved": "0.65 eV"}, "hole barrier": {"bar": "missed, with an error in a change of substrate of 0.80 eV, against a bar of 0.40 and 1.71 for predicting no change", "least_change_taken_as_resolved": "0.8 eV"}}, "failed": {"a barrier's change between two metals on one substrate": "an error of 0.44 eV, against a bar of 0.40 and 0.38 for predicting no change", "work of separation": "an error in a change of 1.04 J/m², against a bar of 0.45 and 0.54 for predicting no change"}}, "known_limit": "Against measurements of liquid metals on crystals with a gap, this method's works of separation did worse than predicting no change. They are those of ideal, clean faces, and can be many times the measured ones, above all on diamond, SiC and nitrides.", "warnings": ["Nothing tests how far the two crystals would react in time, or whether this interface could be grown. Other faces, endings or oxygen contents can give very different values."], "caution": "Some of these results are doubtful; see the notes after them.", "substrate": {"formula": "PtS", "space_group": "P4_2/mmc", "lattice_lengths_A": [3.476, 3.476, 6.121], "face": "(110)", "cells_in_the_ending": 1, "outer_planes_before_relaxing": "Pt, S₂ at 1.2 Å, Pt₂ at 2.5 Å (the cut goes through a plane of Pt₂, and leaves it partly filled, with Pt)", "on_the_relaxed_bare_face": "each element's outermost atom lies at a depth of 0.0 Å for Pt and 0.0 Å for S", "hse06_gap_eV": 1.57, "r2scan_rvv10_gap_without_spin_orbit_coupling_eV": 0.8, "spin_orbit_coupling_included": true, "bare_ionisation_energy_eV": 6.25, "bare_electron_affinity_eV": 4.69}, "film": {"formula": "Zr5Te4", "space_group": "I4/m", "lattice_lengths_A": [10.804, 10.804, 3.87], "face": "(110)", "cells_in_the_ending": 1, "outer_planes_before_relaxing": "ZrTe, Te at 0.8 Å, Zr at 2.1 Å, Zr at 2.5 Å", "on_the_relaxed_bare_face": "each element's outermost atom lies at a depth of 0.0 Å for Te and 0.4 Å for Zr", "note": "The lattice lengths are the unstrained crystal's, and the bare levels the strained film's.", "bare_work_function_eV": 3.64}, "fit": "2 cells of Zr₅Te₄(110) on 2 of PtS(110), with [001] along [1-1-1], in 60.2 Å² and 108 atoms; the film is strained by +2.8% and −0.9% in the plane and −0.2% along its normal", "values": {"electron_barrier_eV": 0.68, "hole_barrier_eV": 0.88, "work_of_separation_J_per_m2": 1.72, "shortest_distance_across_A": 2.56, "interface_dipole_eV": -1.74}, "standard_errors": {}, "definitions": {"electron_barrier_eV": "The substrate's conduction edge less the Fermi level.", "hole_barrier_eV": "The Fermi level less the substrate's valence edge.", "work_of_separation_J_per_m2": "The energy to part the interface into two relaxed slabs, with the film still strained.", "shortest_distance_across_A": "The shortest distance between an atom of the substrate and one of the film.", "interface_dipole_eV": "How far joining raises the film's levels against the substrate's, from where a common vacuum level puts them."}, "search": ["the learned potential PET-MAD, with D3's dispersion, relaxed 32 placings, and has a work of separation of 1.86 J/m² for this one", "PtS ends, before relaxing and in one cell of its face, in Pt, S₂ at 1.2 Å, Pt₂ at 2.5 Å (the cut goes through a plane of Pt₂, and leaves it partly filled, with Pt)", "Zr₅Te₄ ends, before relaxing and in one cell of its face, in ZrTe, Te at 0.8 Å, Zr at 2.1 Å, Zr at 2.5 Å"], "other_endings": [], "bonding": "shortest distance across 2.56 Å (Te–Pt, the film's atom first); contacts within 1.17 times their covalent radii and 0.7 Å of both atoms' shortest: Te–Pt 3.3 per nm² at 2.56–2.60 Å, Zr–S 6.6 per nm² at 2.58–2.80 Å, Zr–Pt 8.3 per nm² at 2.60–3.10 Å", "structure": {"cell_A": [[4.916, 6.121, 0.0], [-4.916, 6.121, 0.0], [0.0, 0.0, 50.4]], "symbols": "Pt S S Pt Pt S S Pt Pt S S Pt Pt S S Pt Pt S S Pt Pt S S Pt Pt S S Pt Pt S S Pt Pt S S Pt Pt S S Pt Pt S S Pt Pt S S Pt Pt S S Pt Pt S S Pt Pt S S Pt Pt S S Pt Pt S S Pt Pt S S Pt Te Zr Te Zr Zr Zr Te Zr Te Te Zr Te Zr Zr Zr Te Zr Te Te Zr Te Zr Zr Zr Te Zr Te Te Zr Te Zr Zr Zr Te Zr Te", "substrate_atoms": 72, "positions_from_the_learned_potential_A": [[-1.62, 5.68, 7.64], [-0.2, 1.29, 7.71], [0.18, 4.38, 7.72], [-3.78, 6.05, 9.08], [-1.17, 9.07, 8.97], [-2.5, 7.63, 10.25], [2.51, 4.54, 10.27], [-1.21, 6.11, 11.45], [1.25, 3.05, 11.5], [-0.0, 1.53, 12.7], [-0.0, 4.59, 12.7], [-3.69, 6.12, 13.93], [-1.23, 9.18, 13.93], [-2.46, 7.65, 15.16], [2.46, 4.59, 15.16], [-1.23, 6.12, 16.39], [1.23, 3.06, 16.39], [0.0, 1.53, 17.61], [0.0, 4.59, 17.61], [-3.69, 6.12, 18.84], [-1.23, 9.18, 18.84], [-2.46, 7.65, 20.07], [2.46, 4.59, 20.07], [-1.23, 6.12, 21.3], [1.23, 3.06, 21.3], [0.0, 1.53, 22.53], [-0.0, 4.59, 22.53], [-3.7, 6.12, 23.76], [-1.17, 9.18, 23.8], [-2.41, 7.61, 24.97], [2.48, 4.6, 24.96], [-1.26, 6.03, 26.21], [1.28, 3.03, 26.18], [0.28, 1.4, 27.47], [0.01, 4.51, 27.4], [2.74, 3.59, 28.5], [3.3, 5.68, 7.64], [-0.2, 7.41, 7.71], [0.18, 10.5, 7.72], [1.14, 6.05, 9.08], [-1.17, 2.95, 8.97], [2.42, 7.63, 10.25], [-2.41, 4.54, 10.27], [3.71, 6.11, 11.45], [1.25, 9.17, 11.5], [0.0, 7.65, 12.7], [-0.0, 10.71, 12.7], [1.23, 6.12, 13.93], [-1.23, 3.06, 13.93], [2.46, 7.65, 15.16], [-2.46, 4.59, 15.16], [3.69, 6.12, 16.39], [1.23, 9.18, 16.39], [0.0, 7.65, 17.61], [-0.0, 10.71, 17.61], [1.23, 6.12, 18.84], [-1.23, 3.06, 18.84], [2.46, 7.65, 20.07], [-2.46, 4.59, 20.07], [3.69, 6.12, 21.3], [1.23, 9.18, 21.3], [0.0, 7.65, 22.53], [-0.0, 10.71, 22.53], [1.25, 6.11, 23.72], [-1.23, 3.06, 23.77], [2.44, 7.66, 24.95], [-2.55, 4.54, 25.0], [3.67, 6.11, 26.25], [1.06, 9.11, 26.18], [-0.06, 7.54, 27.44], [-0.21, 10.58, 27.49], [3.05, 8.29, 27.99], [3.29, 5.27, 42.76], [2.85, 8.11, 42.39], [-0.05, 7.89, 41.96], [-2.24, 9.4, 40.69], [-0.48, 3.24, 40.17], [1.27, 9.33, 39.76], [-0.92, 10.86, 38.48], [1.11, 4.49, 37.78], [0.6, 7.36, 37.68], [2.11, 3.74, 35.13], [1.6, 6.62, 35.03], [1.19, 9.42, 34.4], [-0.94, 10.98, 33.09], [0.76, 4.77, 32.61], [0.06, 7.86, 32.2], [-2.11, 9.42, 31.03], [1.7, 6.05, 28.61], [1.76, 8.95, 30.16], [0.83, 2.21, 42.76], [0.39, 5.05, 42.39], [-2.51, 4.83, 41.96], [-4.7, 6.34, 40.69], [1.97, 6.31, 40.17], [-1.19, 6.27, 39.76], [-3.38, 7.8, 38.48], [3.56, 7.55, 37.78], [-1.86, 4.29, 37.68], [-0.35, 0.68, 35.13], [-0.86, 3.56, 35.03], [-1.28, 6.35, 34.33], [-3.49, 7.86, 33.04], [3.2, 7.88, 32.59], [-2.54, 4.75, 32.19], [-4.72, 6.35, 30.87], [0.12, 2.98, 29.64], [-0.71, 5.81, 30.28]], "relaxed_positions_A": [[-1.62, 5.68, 7.64], [-0.2, 1.29, 7.71], [0.18, 4.38, 7.72], [-3.78, 6.05, 9.08], [-1.17, 9.07, 8.97], [-2.5, 7.63, 10.25], [2.51, 4.54, 10.27], [-1.21, 6.11, 11.45], [1.25, 3.05, 11.5], [0.0, 1.53, 12.7], [0.0, 4.59, 12.7], [-3.69, 6.12, 13.93], [-1.23, 9.18, 13.93], [-2.46, 7.65, 15.16], [2.46, 4.59, 15.16], [-1.23, 6.12, 16.39], [1.23, 3.06, 16.39], [0.0, 1.53, 17.61], [0.0, 4.59, 17.61], [-3.69, 6.12, 18.84], [-1.23, 9.18, 18.84], [-2.46, 7.65, 20.07], [2.46, 4.59, 20.07], [-1.23, 6.12, 21.3], [1.23, 3.06, 21.3], [0.0, 1.53, 22.53], [0.0, 4.59, 22.53], [-3.68, 6.11, 23.75], [-1.2, 9.18, 23.77], [-2.4, 7.61, 24.97], [2.47, 4.6, 24.97], [-1.21, 6.03, 26.17], [1.25, 3.02, 26.18], [0.31, 1.38, 27.47], [-0.01, 4.5, 27.4], [2.71, 3.66, 28.51], [3.3, 5.68, 7.64], [-0.2, 7.41, 7.71], [0.18, 10.5, 7.72], [1.14, 6.05, 9.08], [-1.17, 2.95, 8.97], [2.42, 7.63, 10.25], [-2.41, 4.54, 10.27], [3.71, 6.11, 11.45], [1.25, 9.17, 11.5], [0.0, 7.65, 12.7], [0.0, 10.71, 12.7], [1.23, 6.12, 13.93], [-1.23, 3.06, 13.93], [2.46, 7.65, 15.16], [-2.46, 4.59, 15.16], [3.69, 6.12, 16.39], [1.23, 9.18, 16.39], [0.0, 7.65, 17.61], [0.0, 10.71, 17.61], [1.23, 6.12, 18.84], [-1.23, 3.06, 18.84], [2.46, 7.65, 20.07], [-2.46, 4.59, 20.07], [3.69, 6.12, 21.3], [1.23, 9.18, 21.3], [0.0, 7.65, 22.53], [0.0, 10.71, 22.53], [1.25, 6.12, 23.74], [-1.26, 3.06, 23.76], [2.45, 7.65, 24.98], [-2.54, 4.54, 24.99], [3.7, 6.09, 26.26], [1.06, 9.12, 26.19], [-0.04, 7.52, 27.43], [-0.16, 10.58, 27.52], [3.05, 8.3, 28.06], [3.29, 5.28, 42.85], [2.85, 8.12, 42.48], [-0.05, 7.89, 42.06], [-2.24, 9.4, 40.78], [-0.48, 3.25, 40.26], [1.27, 9.34, 39.85], [-0.92, 10.87, 38.58], [1.11, 4.49, 37.87], [0.6, 7.36, 37.78], [2.11, 3.75, 35.22], [1.6, 6.62, 35.12], [1.17, 9.43, 34.47], [-0.98, 10.98, 33.17], [0.76, 4.76, 32.69], [0.03, 7.85, 32.28], [-2.1, 9.44, 31.05], [1.71, 6.06, 28.64], [1.76, 8.94, 30.23], [0.83, 2.21, 42.85], [0.39, 5.06, 42.48], [-2.51, 4.83, 42.06], [-4.7, 6.34, 40.78], [1.98, 6.31, 40.26], [-1.19, 6.28, 39.85], [-3.37, 7.81, 38.58], [3.57, 7.55, 37.87], [-1.85, 4.3, 37.78], [-0.35, 0.68, 35.22], [-0.85, 3.56, 35.12], [-1.27, 6.37, 34.42], [-3.46, 7.9, 33.11], [3.19, 7.9, 32.65], [-2.5, 4.76, 32.28], [-4.68, 6.35, 30.97], [0.12, 2.92, 29.71], [-0.69, 5.79, 30.31]], "largest_force_eV_per_A": 0.033}, "notes_on_the_results": {"warnings": ["PtS's bare levels, and so the dipole, are those of its partly filled plane, and may be far from a real surface's. So may the line-up, where the crystals hardly bond.", "The joined cell has rearranged, moving an atom of Pt in PtS by 1.3 Å and an atom of Zr in Zr₅Te₄ by 1.7 Å, and another search could end elsewhere.", "The crystals have begun to react or mix, and the values include that. These atoms have lost at least half of their shortest bonds to their own crystal, and are bonded to the other: 2 Pt of PtS (from S to Te) and 1 Zr of Zr₅Te₄ (from Te to S).", "Alone, the slab of PtS has rearranged, moving an atom of Pt by 1.2 Å. Its bare levels are that slab's, and the work is measured against it."]}, "run_times": ["structure search with the learned potential PET-MAD and D3 (108 atoms): 312 s on 16 vCPUs (AMD EPYC).", "r²SCAN+rVV10 potentials and edges of a bulk crystal in our DFT code (4 atoms): 8 s on 16 vCPUs (Intel Xeon).", "HSE06 band edges of a bulk crystal in our DFT code (4 atoms): 8 s on 16 vCPUs (Intel Xeon).", "r²SCAN+rVV10 relaxation of a slab in our DFT code, 3 runs (36 to 108 atoms): 45 to 198 s each on 16 vCPUs (AMD EPYC, Intel Xeon).", "r²SCAN+rVV10 single point of a slab in our DFT code, 3 runs (36 to 108 atoms): 46 to 587 s each on 16 vCPUs (AMD EPYC, Intel Xeon)."]}